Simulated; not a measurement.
{"property": "segregation of a dopant, solute or vacancy to a planar fault", "host": "AlN", "host_structure": "wurtzite", "fault": "prismatic stacking fault on (1 1 -2 0), with a shift of 1/2[1 -1 0 1]", "guest": "Ge on a site of Al, at a charge of +1", "series": ["Guests on sites of Al at the prismatic stacking fault on (1 1 -2 0), with a shift of 1/2[1 -1 0 1] in wurtzite AlN"], "definition": "A segregation energy is that of the cell with the guest at a site, less that with it at the reference, 11.8 Å from the fault's middle. A negative one means that the fault binds the guest. The cell has a uniform background of opposite charge, and no free carriers. The record is for this charge alone, which needn't be the stable one.", "method": "r²SCAN, with plane waves and PAW, in a fixed periodic cell of 240 sites, in which the faults lie 23 Å apart and the guest 10.0 Å from its images. The learned potential PET-MAD, which knows no charge, relaxed 24 starts, with the guest or its neighbours pushed off each site. r²SCAN relaxed every atom, from each ideal site, shaken and without symmetry. The plane waves faded out smoothly about a cutoff of 510 eV, with Gaussian smearing of 0.01 eV, and energies are taken to zero width. The k-mesh was 2×2×1, shifted off Γ. The DFT code's search for lower electronic states ran on each final structure, and included magnetic ones. HSE06 and PBEsol repeated the main sites as single points on r²SCAN's structures, at 480 and 480 eV. The structures were scaled by 1.002 for PBEsol, which brings the pure host to that functional's own volume. There is no spin–orbit coupling, and no vibration or temperature. Neighbours are listed out to 2.30 Å, or to 1.22 times the nearest one's distance if that is more.", "known_errors": "No segregation energy has been checked against a measurement. Wider or longer cells moved ten guests' energies by 0.003 eV (3%) on average, and at most by 0.019. A search with about three times the starts, and harder shakes, changed one of 32 cases drawn at random by over 0.01 eV: an interstitial H, by 0.08. None of those guests had a lone pair.", "segregation_energy_on_the_site_nearest_the_fault's_middle_eV": {"r2SCAN": 0.062, "HSE06": 0.068, "PBEsol": 0.051}, "agreement": "The methods agree on the sign. They span 0.017, or 28% of their mean size.", "lowest_site_near_the_fault": {"height_ang": -2.42, "segregation_energy_eV": {"r2SCAN": -0.078, "HSE06": -0.08, "PBEsol": -0.082}}, "sites": [{"height_ang": -0.9, "segregation_energy_eV": {"r2SCAN": 0.062, "HSE06": 0.068, "PBEsol": 0.051}, "r2SCAN": {"without_the_guest": {"neighbours_ang": "1 N at 1.863, 2 N at 1.898, 1 N at 1.947", "bader_charge_e": 2.49}, "neighbours_ang": "1 N at 1.850, 1 N at 1.875, 1 N at 1.887, 1 N at 1.921", "move_off_the_site_ang": 0.02, "bader_charge_e": 2.03, "gap_on_a_mesh_that_misses_the_band_edges_eV": 4.66}}, {"height_ang": -2.42, "segregation_energy_eV": {"r2SCAN": -0.078, "HSE06": -0.08, "PBEsol": -0.082}, "r2SCAN": {"without_the_guest": {"neighbours_ang": "1 N at 1.845, 1 N at 1.879, 2 N at 1.895", "bader_charge_e": 2.5}, "neighbours_ang": "1 N at 1.832, 1 N at 1.865, 2 N at 1.876", "move_off_the_site_ang": 0.01, "bader_charge_e": 2.1, "gap_on_a_mesh_that_misses_the_band_edges_eV": 4.94}}, {"height_ang": -3.98, "segregation_energy_eV": {"r2SCAN": 0.02}, "r2SCAN": {"without_the_guest": {"neighbours_ang": "3 N at 1.889, 1 N at 1.899", "bader_charge_e": 2.5}, "neighbours_ang": "3 N at 1.872, 1 N at 1.879", "move_off_the_site_ang": 0.02, "bader_charge_e": 2.08, "gap_on_a_mesh_that_misses_the_band_edges_eV": 4.93}}, {"height_ang": -5.53, "segregation_energy_eV": {"r2SCAN": -0.008}, "r2SCAN": {"without_the_guest": {"neighbours_ang": "3 N at 1.888, 1 N at 1.900", "bader_charge_e": 2.5}, "neighbours_ang": "3 N at 1.870, 1 N at 1.881", "move_off_the_site_ang": 0.01, "bader_charge_e": 2.08, "gap_on_a_mesh_that_misses_the_band_edges_eV": 5.01}}, {"height_ang": -10.19, "segregation_energy_eV": {"r2SCAN": 0.0}, "r2SCAN": {"without_the_guest": {"neighbours_ang": "3 N at 1.888, 1 N at 1.900", "bader_charge_e": 2.5}, "neighbours_ang": "3 N at 1.871, 1 N at 1.881", "move_off_the_site_ang": 0.01, "bader_charge_e": 2.08, "gap_on_a_mesh_that_misses_the_band_edges_eV": 5.01}}, {"height_ang": 11.75, "role": "the reference", "stands_at_eV": 0.0, "r2SCAN": {"without_the_guest": {"neighbours_ang": "3 N at 1.888, 1 N at 1.900", "bader_charge_e": 2.5}, "neighbours_ang": "3 N at 1.871, 1 N at 1.881", "move_off_the_site_ang": 0.01, "bader_charge_e": 2.08, "gap_on_a_mesh_that_misses_the_band_edges_eV": 5.01}}], "clean_fault_r2SCAN": {"energy_mJ_per_m2": 1136, "expansion_along_the_normal_ang": 0.19, "volume_for_each_site_ang3": 10.49}, "perfect_crystal_r2SCAN": {"space_group": "P6_3mc (186)", "unstrained_cell_to_which_the_indices_refer": {"a_ang": 3.107, "b_ang": 3.107, "c_ang": 4.979, "alpha": 90.0, "beta": 90.0, "gamma": 120.0}, "bulk_modulus_at_fixed_shape_and_sites_GPa": 211, "unstrained_gap_eV": 4.91}, "structures_r2SCAN": {"about": "The atoms are those nearest the guest, in Å from it, with z along the fault's normal.", "cell_ang": [[9.958, 0.0, 0.0], [0.0, 10.763, 0.0], [-2.489, 0.0, 23.493]], "at_a_height_of_-0.9_ang": ["Ge 0.000 0.000 0.000", "N 0.605 0.892 -1.504", "N -1.873 0.077 -0.001", "N 0.609 0.073 1.784", "N 0.597 -1.825 -0.011", "Al 0.005 -1.814 1.827", "Al -2.495 0.941 -1.546", "Al -2.495 -1.819 0.006", "N 3.095 0.071 0.000", "Al 2.532 -1.780 -0.005", "Al -2.495 -0.005 1.832", "Al 2.531 0.932 -1.524", "Al -0.001 2.709 -1.516", "Al -0.003 -0.016 -3.107", "Al 2.538 0.005 1.806", "Al -0.002 -2.715 -1.548", "N -1.880 -1.846 1.798", "Al -0.002 0.947 3.337"], "at_the_reference": ["Ge 0.000 0.000 0.000", "N 0.596 0.887 1.535", "N 0.596 0.887 -1.535", "N 0.595 -1.775 0.000", "N -1.881 0.000 0.000", "N 3.084 0.000 0.000", "Al -2.497 -1.823 0.000", "Al -2.497 0.911 1.581", "Al -2.497 0.911 -1.581", "Al 2.530 -1.797 0.000", "Al 2.530 0.898 1.558", "Al 2.530 0.898 -1.558", "Al -0.001 -2.703 -1.580", "Al -0.001 2.717 -1.555", "Al -0.001 -2.703 1.580", "Al -0.001 2.717 1.555", "Al 0.000 -0.015 -3.134", "Al 0.000 -0.015 3.134"]}, "run_times": ["r²SCAN relaxation of the perfect crystal, in the DFT code (4 atoms): 10 s on 8 vCPUs (AMD EPYC).", "a search of a boundary's structures on the learned potential PET-MAD (60 atoms): 63 s on 16 vCPUs (AMD EPYC).", "r²SCAN relaxation of a fault, with single points of it and of the perfect crystal, in the DFT code (60 atoms): 410 s on 16 vCPUs (AMD EPYC).", "a search of a guest's sites and forms on the learned potential PET-MAD (240 atoms): 138 s on 16 vCPUs (AMD EPYC).", "r²SCAN runs of the wide cell without a guest, in the DFT code, 2 runs (240 atoms): 27 to 88 s each on 16 vCPUs (AMD EPYC, Intel Xeon).", "r²SCAN relaxation and single point of a guest at one site, in the DFT code, 6 runs (240 atoms): 145 to 360 s each on 16 vCPUs (AMD EPYC, Intel Xeon).", "HSE06 single points on r²SCAN's structures, in the DFT code (240 atoms): 1,977 s on 32 vCPUs (AMD EPYC 9755).", "PBEsol search for the perfect crystal's volume, in the DFT code (4 atoms): 4 s on 8 vCPUs (AMD EPYC).", "PBEsol single points on r²SCAN's structures, in the DFT code, 3 runs (240 atoms): 82 to 122 s each on 16 vCPUs (AMD EPYC, Intel Xeon)."]}